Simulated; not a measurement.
{"material": "P2/c GdTaO₄(001) on F-43m GaAs(110)", "family": "junctions of semiconductors and insulators", "design": {"substrate": "GaAs", "film": "GdTaO4", "fit": 1}, "method": "One abrupt interface between two stoichiometric slabs in vacuum, at 0 K, with the film strained to the substrate. Indices are on the axes of each space group's standard setting. Each crystal was relaxed beforehand in r²SCAN+rVV10 in VASP. The learned potential PET-MAD ranked its faces and endings, and with D3 chose the arrangement, and but for magnetic metals and some other magnets set the film's thinning and inner displacements and each slab's far face, which DFT holds as they are. r²SCAN+rVV10 in our DFT code (PAW, 480 eV, dipole correction) relaxed up to 6 Å on each side of the interface, and the same atoms of each slab alone, for up to three pairs of endings. The values are those of the pair with the highest work of separation less the cost of its two cuts, which is the potential's less what the bare slabs gain in DFT. Band edges are those of the unstrained bulk crystals in HSE06, plus any spin–orbit shift from r²SCAN in VASP, lined up by the atoms' potentials in each slab's middle, and followed to the interface along any field there.", "check_against_measurements": {"summary": "The valence offsets were compared with published measurements on 103 pairs, whatever face was measured, and the conduction offsets on 40, many of them derived from measured gaps. They were 0.91 and 0.93 eV off (root mean square). Half of the valence offsets were within 0.38 eV, but 19 missed by over 1 eV, and the worst by 3.9 eV. Sorted afterwards, those with a face that is said to be made neutral by a partly filled plane, or with a warning of a field, did no better than predicting no change, and those with a gap of over 6 eV were about 1.2 eV off. The work and the dipole are unchecked. About a fifth of the library was added after this comparison: most of its magnets, ordered alloys and semimetals, every crystal of over 24 atoms, and those with Pr, Nd or a noble gas.", "properties": {"valence offset": {"bar": "missed, with a mean error in a change of 0.92 eV, against a bar of 0.35 and 1.76 for predicting no change", "least_change_taken_as_resolved": "0.95 eV"}, "conduction offset": {"bar": "missed, with a mean error in a change of 0.70 eV, against a bar of 0.35 and 1.42 for predicting no change", "least_change_taken_as_resolved": "0.95 eV"}}}, "known_limit": "Where our DFT code holds a lanthanide's 4f shell in the core, it uses pslibrary's PAW files with an added f projector. That projector was set by agreement with VASP, so a repeat in VASP isn't wholly independent. Our DFT code often warns that a k-mesh, which is shifted off Γ, lacks the crystal's symmetry. For 107 bulk crystals with that warning, the HSE06 gaps were within 0.1 eV of VASP's. Its effect on the slabs is untested.", "warnings": ["The 4f electrons of Gd are held in the core, as for a trivalent atom, by pslibrary's PAW files with an added f projector that was set by agreement with VASP.", "Nothing tests how far the two crystals would react in time, or whether this interface could be grown. Other faces, endings or oxygen contents can give very different values."], "caution": "Some of these results are doubtful; see the notes after them.", "substrate": {"formula": "GaAs", "space_group": "F-43m", "lattice_lengths_A": [5.65, 5.65, 5.65], "face": "(110)", "cells_in_the_ending": 1, "outer_planes_before_relaxing": "GaAs, GaAs at 2.0 Å", "on_the_relaxed_bare_face": "each element's outermost atom lies at a depth of 0.0 Å for As and 0.7 Å for Ga", "hse06_gap_eV": 1.31, "r2scan_rvv10_gap_without_spin_orbit_coupling_eV": 1.02, "spin_orbit_coupling_included": true, "bare_ionisation_energy_eV": 5.17, "bare_electron_affinity_eV": 3.86}, "film": {"formula": "GdTaO4", "space_group": "P2/c", "lattice_lengths_A": [5.141, 5.462, 5.326], "face": "(001)", "cells_in_the_ending": 1, "outer_planes_before_relaxing": "O, O at 0.5 Å, GdTa at 1.3 Å, O at 2.1 Å (the cut goes through a plane of O₂, and leaves it partly filled, with O)", "on_the_relaxed_bare_face": "each element's outermost atom lies at a depth of 0.0 Å for O, 1.0 Å for Gd and 1.1 Å for Ta", "note": "The lattice lengths are the unstrained crystal's, and the bare levels the strained film's.", "hse06_gap_eV": 5.6, "r2scan_rvv10_gap_without_spin_orbit_coupling_eV": 4.54, "spin_orbit_coupling_included": true, "bare_ionisation_energy_eV": 8.47, "bare_electron_affinity_eV": 2.87}, "fit": "3 cells of GdTaO₄(001) on 4 of GaAs(110), with [010] along [001], in 90.3 Å² and 222 atoms; the film is strained by +3.6% and +3.4% in the plane and −2.2% along its normal", "values": {"valence_offset_eV": -3.79, "conduction_offset_eV": 0.51, "work_of_separation_J_per_m2": 0.82, "shortest_distance_across_A": 1.94, "interface_dipole_eV": -0.49, "alignment": "straddling (type I), with the lower conduction edge in GaAs and the higher valence edge in GaAs"}, "standard_errors": {}, "definitions": {"valence_offset_eV": "The film's valence edge less the substrate's.", "conduction_offset_eV": "The film's conduction edge less the substrate's.", "work_of_separation_J_per_m2": "The energy to part the interface into two relaxed slabs, with the film still strained.", "shortest_distance_across_A": "The shortest distance between an atom of the substrate and one of the film.", "interface_dipole_eV": "How far joining raises the film's levels against the substrate's, from where a common vacuum level puts them."}, "search": ["the learned potential PET-MAD, with D3's dispersion, relaxed 32 placings, and has a work of separation of 0.82 J/m² for this one", "GaAs ends, before relaxing and in one cell of its face, in GaAs, GaAs at 2.0 Å", "GdTaO₄ ends, before relaxing and in one cell of its face, in O, O at 0.5 Å, GdTa at 1.3 Å, O at 2.1 Å (the cut goes through a plane of O₂, and leaves it partly filled, with O)", "the potential has no spin, and was given Y in place of Gd"], "other_endings": [], "bonding": "shortest distance across 1.94 Å (O–Ga, the film's atom first); contacts within 1.17 times their covalent radii and 0.7 Å of both atoms' shortest: O–Ga 3.3 per nm² at 1.94–1.97 Å, Gd–As 4.4 per nm² at 2.92–3.42 Å", "structure": {"cell_A": [[0.0, 5.65, 0.0], [-15.98, 0.0, 0.0], [0.0, 0.0, 56.0]], "symbols": "Ga As Ga As Ga As Ga As Ga As Ga As Ga As Ga As Ga As Ga As Ga As Ga As Ga As Ga As Ga As Ga As Ga As Ga As Ga As Ga As Ga As Ga As Ga As Ga As Ga As Ga As Ga As Ga As Ga As Ga As Ga As Ga As Ga As Ga As Ga As Ga As Ga As Ga As Ga As Ga As Ga As Ga As Ga As Ga As Ga As Ga As Ga As Ga As O O Gd Ta O O O O Gd Ta O O O O Gd Ta O O O O Gd Ta O O O O Gd Ta O O O O Gd Ta O O O O Gd Ta O O O O Gd Ta O O O O Gd Ta O O O O Gd Ta O O O O Gd Ta O O O O Gd Ta O O O O Gd Ta O O O O Gd Ta O O O O Gd Ta O O O O Gd Ta O O O O Gd Ta O O O O Gd Ta O O O O Gd Ta O O O O Gd Ta O O O O Gd Ta O O", "substrate_atoms": 96, "positions_from_the_learned_potential_A": [[-9.99, 2.42, 7.84], [-11.99, 1.23, 7.18], [-11.99, 0.01, 9.33], [-9.99, 4.25, 9.43], [-9.99, 2.81, 11.43], [-11.99, 1.39, 11.39], [-11.98, 0.0, 13.41], [-9.99, 4.24, 13.41], [-9.99, 2.82, 15.41], [-11.98, 1.41, 15.41], [-11.98, 0.0, 17.4], [-9.99, 4.24, 17.4], [-9.99, 2.82, 19.4], [-11.98, 1.41, 19.4], [-11.98, 0.0, 21.4], [-9.99, 4.24, 21.4], [-9.99, 2.82, 23.4], [-11.98, 1.41, 23.4], [-11.97, 0.02, 25.41], [-9.99, 4.22, 25.41], [-9.99, 2.87, 27.48], [-12.02, 1.5, 27.37], [-12.1, 5.53, 29.15], [-10.06, 4.3, 29.41], [-6.0, 2.42, 7.84], [-8.0, 1.23, 7.18], [-7.99, 0.01, 9.33], [-6.0, 4.25, 9.43], [-5.99, 2.81, 11.43], [-7.99, 1.39, 11.39], [-7.99, 0.0, 13.41], [-5.99, 4.24, 13.41], [-5.99, 2.82, 15.41], [-7.99, 1.41, 15.41], [-7.99, 0.0, 17.4], [-5.99, 4.24, 17.4], [-5.99, 2.82, 19.4], [-7.99, 1.41, 19.4], [-7.99, 0.0, 21.4], [-5.99, 4.24, 21.4], [-5.99, 2.82, 23.4], [-7.99, 1.41, 23.4], [-7.99, 5.64, 25.4], [-5.98, 4.21, 25.4], [-5.94, 2.73, 27.38], [-8.0, 1.44, 27.37], [-7.93, 5.46, 29.16], [-6.03, 4.01, 29.37], [-2.0, 2.42, 7.84], [-4.0, 1.23, 7.18], [-4.0, 0.01, 9.33], [-2.0, 4.25, 9.43], [-2.0, 2.81, 11.43], [-4.0, 1.39, 11.39], [-3.99, 0.0, 13.41], [-2.0, 4.24, 13.41], [-2.0, 2.82, 15.41], [-3.99, 1.41, 15.41], [-3.99, 0.0, 17.4], [-2.0, 4.24, 17.4], [-2.0, 2.82, 19.4], [-3.99, 1.41, 19.4], [-3.99, 0.0, 21.4], [-2.0, 4.24, 21.4], [-2.0, 2.82, 23.4], [-3.99, 1.41, 23.4], [-3.99, 5.65, 25.42], [-2.01, 4.2, 25.41], [-2.0, 2.8, 27.45], [-3.95, 1.33, 27.48], [-3.95, 5.31, 29.34], [-1.83, 4.06, 29.55], [-13.99, 2.42, 7.84], [-0.01, 1.23, 7.18], [-0.0, 0.01, 9.33], [-13.98, 4.25, 9.43], [-13.98, 2.81, 11.43], [-0.0, 1.39, 11.39], [-15.98, 0.0, 13.41], [-13.98, 4.24, 13.41], [-13.98, 2.82, 15.41], [0.0, 1.41, 15.41], [0.0, 0.0, 17.4], [-13.98, 4.24, 17.4], [-13.98, 2.82, 19.4], [-15.98, 1.41, 19.4], [-15.98, 0.0, 21.4], [-13.98, 4.24, 21.4], [-13.98, 2.82, 23.4], [0.0, 1.41, 23.4], [-0.02, 5.6, 25.32], [-13.97, 4.26, 25.36], [-14.01, 2.87, 27.38], [-0.0, 1.46, 27.23], [-15.95, 5.34, 28.79], [-14.04, 4.13, 29.45], [-15.96, 5.54, 48.82], [-3.45, 2.28, 48.44], [-1.99, 3.83, 47.53], [-4.58, 1.04, 47.65], [-0.7, 2.13, 46.95], [-3.27, 0.02, 46.54], [-0.48, 5.07, 46.23], [-3.18, 3.06, 45.83], [-1.72, 1.2, 45.11], [-4.44, 4.3, 45.09], [-0.28, 3.06, 44.32], [-3.05, 5.01, 43.82], [-0.11, 0.1, 43.79], [-2.83, 2.01, 43.27], [-1.41, 3.88, 42.52], [-4.08, 0.8, 42.52], [-15.97, 2.01, 41.78], [-2.72, 0.12, 41.21], [-5.1, 4.99, 41.25], [-2.51, 3.1, 40.68], [-1.09, 1.23, 39.94], [-3.75, 4.31, 39.94], [-5.0, 3.1, 39.19], [-2.4, 5.0, 38.62], [-4.78, 0.12, 38.67], [-2.19, 2.01, 38.09], [-0.77, 3.88, 37.35], [-3.43, 0.8, 37.35], [-4.68, 2.01, 36.6], [-2.04, 0.1, 36.02], [-4.37, 4.9, 36.14], [-1.84, 3.04, 35.51], [-0.45, 1.15, 34.73], [-2.99, 4.32, 34.78], [-4.17, 3.01, 33.89], [-1.73, 4.94, 33.49], [-4.3, 0.26, 33.69], [-1.56, 1.99, 32.8], [-0.16, 3.67, 32.24], [-3.37, 1.51, 32.44], [-4.05, 2.8, 31.38], [-3.87, 0.13, 31.21], [-5.31, 5.54, 48.82], [-8.77, 2.28, 48.44], [-7.32, 3.83, 47.53], [-9.91, 1.04, 47.65], [-6.03, 2.13, 46.95], [-8.6, 0.02, 46.54], [-5.8, 5.07, 46.23], [-8.51, 3.06, 45.83], [-7.05, 1.2, 45.11], [-9.77, 4.3, 45.09], [-5.61, 3.06, 44.32], [-8.38, 5.01, 43.82], [-5.43, 0.1, 43.79], [-8.16, 2.01, 43.27], [-6.74, 3.88, 42.52], [-9.4, 0.8, 42.52], [-5.32, 2.01, 41.78], [-8.05, 0.12, 41.21], [-10.43, 4.99, 41.25], [-7.83, 3.1, 40.68], [-6.42, 1.23, 39.94], [-9.08, 4.31, 39.94], [-10.32, 3.1, 39.19], [-7.73, 5.0, 38.62], [-10.11, 0.12, 38.67], [-7.51, 2.01, 38.09], [-6.1, 3.88, 37.35], [-8.76, 0.8, 37.35], [-10.0, 2.01, 36.6], [-7.41, 0.14, 36.07], [-9.79, 5.03, 36.03], [-7.21, 3.18, 35.52], [-5.9, 1.36, 34.84], [-8.42, 4.4, 34.74], [-9.61, 3.1, 34.03], [-7.1, 5.31, 33.57], [-9.59, 0.1, 33.38], [-6.83, 2.38, 32.94], [-5.46, 4.26, 32.26], [-8.28, 1.28, 32.36], [-9.53, 2.31, 31.57], [-7.55, 0.35, 30.96], [-10.63, 5.54, 48.82], [-14.1, 2.28, 48.44], [-12.65, 3.83, 47.53], [-15.24, 1.04, 47.65], [-11.35, 2.13, 46.95], [-13.93, 0.02, 46.54], [-11.13, 5.07, 46.23], [-13.83, 3.06, 45.83], [-12.37, 1.2, 45.11], [-15.09, 4.3, 45.09], [-10.94, 3.06, 44.32], [-13.71, 5.01, 43.82], [-10.76, 0.1, 43.79], [-13.48, 2.01, 43.27], [-12.06, 3.88, 42.52], [-14.73, 0.8, 42.52], [-10.64, 2.01, 41.78], [-13.37, 0.12, 41.21], [-15.75, 4.99, 41.25], [-13.16, 3.1, 40.68], [-11.74, 1.23, 39.94], [-14.4, 4.31, 39.94], [-15.65, 3.1, 39.19], [-13.05, 5.0, 38.62], [-15.44, 0.12, 38.67], [-12.84, 2.01, 38.09], [-11.42, 3.88, 37.35], [-14.09, 0.8, 37.35], [-15.33, 2.01, 36.6], [-12.76, 0.1, 36.05], [-15.14, 5.0, 35.99], [-12.54, 3.1, 35.54], [-11.14, 1.27, 34.81], [-13.77, 4.28, 34.75], [-14.98, 2.97, 34.02], [-12.4, 5.17, 33.59], [-14.85, 5.54, 33.3], [-12.26, 2.29, 33.0], [-10.85, 3.97, 32.29], [-13.46, 1.01, 32.3], [-14.78, 1.96, 31.5], [-12.3, 0.26, 31.05]], "relaxed_positions_A": [[-9.99, 2.42, 7.84], [-11.99, 1.23, 7.18], [-11.99, 0.01, 9.33], [-9.99, 4.25, 9.43], [-9.99, 2.81, 11.43], [-11.99, 1.39, 11.39], [-11.98, 0.0, 13.41], [-9.99, 4.24, 13.41], [-9.99, 2.82, 15.41], [-11.98, 1.41, 15.41], [-11.98, 0.0, 17.4], [-9.99, 4.24, 17.4], [-9.99, 2.82, 19.4], [-11.98, 1.41, 19.4], [-11.98, 0.0, 21.4], [-9.99, 4.24, 21.4], [-9.99, 2.82, 23.4], [-11.98, 1.41, 23.4], [-11.97, 0.03, 25.41], [-9.99, 4.23, 25.41], [-9.98, 2.87, 27.47], [-12.01, 1.5, 27.39], [-12.08, 5.51, 29.16], [-10.03, 4.3, 29.42], [-6.0, 2.42, 7.84], [-8.0, 1.23, 7.18], [-7.99, 0.01, 9.33], [-6.0, 4.25, 9.43], [-5.99, 2.81, 11.43], [-7.99, 1.39, 11.39], [-7.99, 0.0, 13.41], [-5.99, 4.24, 13.41], [-5.99, 2.82, 15.41], [-7.99, 1.41, 15.41], [-7.99, 0.0, 17.4], [-5.99, 4.24, 17.4], [-5.99, 2.82, 19.4], [-7.99, 1.41, 19.4], [-7.99, 0.0, 21.4], [-5.99, 4.24, 21.4], [-5.99, 2.82, 23.4], [-7.99, 1.41, 23.4], [-8.0, 5.64, 25.4], [-5.97, 4.22, 25.39], [-5.94, 2.72, 27.33], [-7.99, 1.43, 27.38], [-7.9, 5.45, 29.17], [-6.0, 3.99, 29.34], [-2.0, 2.42, 7.84], [-4.0, 1.23, 7.18], [-4.0, 0.01, 9.33], [-2.0, 4.25, 9.43], [-2.0, 2.81, 11.43], [-4.0, 1.39, 11.39], [-3.99, 0.0, 13.41], [-2.0, 4.24, 13.41], [-2.0, 2.82, 15.41], [-3.99, 1.41, 15.41], [-3.99, 0.0, 17.4], [-2.0, 4.24, 17.4], [-2.0, 2.82, 19.4], [-3.99, 1.41, 19.4], [-3.99, 0.0, 21.4], [-2.0, 4.24, 21.4], [-2.0, 2.82, 23.4], [-3.99, 1.41, 23.4], [-3.98, 5.64, 25.4], [-2.01, 4.21, 25.41], [-1.99, 2.8, 27.42], [-3.94, 1.33, 27.47], [-3.93, 5.31, 29.31], [-1.84, 4.05, 29.55], [-13.99, 2.42, 7.84], [-0.01, 1.23, 7.18], [-0.0, 0.01, 9.33], [-13.98, 4.25, 9.43], [-13.98, 2.81, 11.43], [-0.0, 1.39, 11.39], [-15.98, 0.0, 13.41], [-13.98, 4.24, 13.41], [-13.98, 2.82, 15.41], [0.0, 1.41, 15.41], [0.0, 0.0, 17.4], [-13.98, 4.24, 17.4], [-13.98, 2.82, 19.4], [-15.98, 1.41, 19.4], [-15.98, 0.0, 21.4], [-13.98, 4.24, 21.4], [-13.98, 2.82, 23.4], [0.0, 1.41, 23.4], [-0.01, 5.6, 25.32], [-13.97, 4.25, 25.38], [-14.01, 2.86, 27.39], [0.01, 1.45, 27.24], [-15.96, 5.35, 28.82], [-14.04, 4.12, 29.5], [-15.99, 5.57, 48.88], [-3.48, 2.31, 48.49], [-2.03, 3.85, 47.59], [-4.62, 1.07, 47.7], [-0.73, 2.16, 47.01], [-3.31, 0.05, 46.59], [-0.51, 5.1, 46.28], [-3.21, 3.09, 45.88], [-1.76, 1.23, 45.16], [-4.47, 4.33, 45.14], [-0.32, 3.09, 44.37], [-3.09, 5.04, 43.87], [-0.14, 0.12, 43.84], [-2.86, 2.04, 43.32], [-1.44, 3.9, 42.58], [-4.11, 0.83, 42.57], [-16.0, 2.04, 41.83], [-2.75, 0.15, 41.26], [-5.14, 5.02, 41.31], [-2.54, 3.13, 40.73], [-1.13, 1.26, 39.99], [-3.78, 4.34, 39.99], [-5.03, 3.13, 39.24], [-2.43, 5.02, 38.67], [-4.82, 0.14, 38.72], [-2.22, 2.04, 38.14], [-0.8, 3.9, 37.4], [-3.47, 0.83, 37.4], [-4.71, 2.04, 36.66], [-2.08, 0.14, 36.1], [-4.41, 4.96, 36.17], [-1.9, 3.07, 35.55], [-0.48, 1.17, 34.73], [-3.03, 4.36, 34.8], [-4.19, 3.07, 33.92], [-1.73, 4.98, 33.56], [-4.3, 0.31, 33.69], [-1.57, 2.02, 32.79], [-0.14, 3.69, 32.18], [-3.38, 1.54, 32.42], [-4.09, 2.84, 31.41], [-3.85, 0.18, 31.18], [-5.34, 5.57, 48.88], [-8.81, 2.31, 48.49], [-7.35, 3.85, 47.59], [-9.94, 1.07, 47.7], [-6.06, 2.16, 47.01], [-8.63, 0.05, 46.59], [-5.84, 5.1, 46.28], [-8.54, 3.09, 45.88], [-7.08, 1.23, 45.16], [-9.8, 4.33, 45.14], [-5.64, 3.09, 44.37], [-8.41, 5.04, 43.87], [-5.47, 0.12, 43.84], [-8.19, 2.04, 43.32], [-6.77, 3.9, 42.58], [-9.44, 0.83, 42.57], [-5.35, 2.04, 41.83], [-8.08, 0.15, 41.26], [-10.46, 5.02, 41.31], [-7.87, 3.13, 40.73], [-6.45, 1.26, 39.99], [-9.11, 4.34, 39.99], [-10.36, 3.13, 39.24], [-7.76, 5.02, 38.67], [-10.14, 0.14, 38.72], [-7.55, 2.04, 38.14], [-6.13, 3.9, 37.4], [-8.79, 0.83, 37.4], [-10.04, 2.04, 36.66], [-7.45, 0.17, 36.13], [-9.82, 5.06, 36.09], [-7.27, 3.2, 35.57], [-5.92, 1.39, 34.86], [-8.46, 4.43, 34.79], [-9.64, 3.13, 34.06], [-7.13, 5.34, 33.64], [-9.59, 0.11, 33.43], [-6.88, 2.42, 32.97], [-5.52, 4.33, 32.2], [-8.27, 1.26, 32.38], [-9.55, 2.24, 31.59], [-7.49, 0.31, 31.02], [-10.67, 5.57, 48.88], [-14.13, 2.31, 48.49], [-12.68, 3.85, 47.59], [-15.27, 1.07, 47.7], [-11.39, 2.16, 47.01], [-13.96, 0.05, 46.59], [-11.17, 5.1, 46.28], [-13.87, 3.09, 45.88], [-12.41, 1.23, 45.16], [-15.13, 4.33, 45.14], [-10.97, 3.09, 44.37], [-13.74, 5.04, 43.87], [-10.79, 0.12, 43.84], [-13.52, 2.04, 43.32], [-12.1, 3.9, 42.58], [-14.76, 0.83, 42.57], [-10.68, 2.04, 41.83], [-13.41, 0.15, 41.26], [-15.79, 5.02, 41.31], [-13.19, 3.13, 40.73], [-11.78, 1.26, 39.99], [-14.44, 4.34, 39.99], [-15.68, 3.13, 39.24], [-13.09, 5.02, 38.67], [-15.47, 0.14, 38.72], [-12.88, 2.04, 38.14], [-11.46, 3.9, 37.4], [-14.12, 0.83, 37.4], [-15.36, 2.04, 36.66], [-12.79, 0.14, 36.11], [-15.16, 5.02, 36.06], [-12.58, 3.13, 35.58], [-11.17, 1.29, 34.82], [-13.81, 4.32, 34.79], [-14.99, 3.0, 34.05], [-12.42, 5.19, 33.64], [-14.86, 5.57, 33.36], [-12.29, 2.3, 33.02], [-10.87, 3.98, 32.26], [-13.45, 0.98, 32.32], [-14.79, 1.91, 31.51], [-12.27, 0.26, 31.08]], "largest_force_eV_per_A": 0.054}, "notes_on_the_results": {"warnings": ["In the slab of GdTaO₄, the elements' potentials have shifted from the bulk's by amounts that differ by 0.43 eV, and their mean places its edges.", "GdTaO₄'s bare levels, and so the dipole, are those of its partly filled plane, and may be far from a real surface's. So may the line-up, where the crystals hardly bond.", "The joined cell has rearranged, moving an atom of O in GdTaO₄ by 2.4 Å, and another search could end elsewhere.", "Alone, the slab of GdTaO₄ has rearranged, moving an atom of O by 2.2 Å, much as in the joined cell. Its bare levels are that slab's, and the work is measured against it."]}, "run_times": ["structure search with the learned potential PET-MAD and D3 (222 atoms): 557 s on 16 vCPUs (Intel Xeon).", "r²SCAN+rVV10 potentials and edges of a bulk crystal in our DFT code (2 atoms): 9 s on 16 vCPUs (Intel Xeon).", "HSE06 band edges of a bulk crystal in our DFT code (2 atoms): 11 s on 16 vCPUs (Intel Xeon).", "r²SCAN+rVV10 potentials and edges of a bulk crystal in our DFT code (12 atoms): 5 s on 16 vCPUs (AMD EPYC).", "HSE06 band edges of a bulk crystal in our DFT code (12 atoms): 31 s on 16 vCPUs (AMD EPYC).", "r²SCAN+rVV10 relaxation of a slab in our DFT code, 2 runs (222 atoms): 2,611 to 4,351 s each on 60 vCPUs (AMD EPYC, Intel Xeon).", "r²SCAN+rVV10 single point of a slab in our DFT code (222 atoms): 436 s on 60 vCPUs (AMD EPYC).", "r²SCAN+rVV10 relaxation of a slab in our DFT code (96 atoms): 73 s on 16 vCPUs (AMD EPYC).", "r²SCAN+rVV10 single point of a slab in our DFT code (96 atoms): 123 s on 16 vCPUs (AMD EPYC).", "r²SCAN+rVV10 relaxation of a slab in our DFT code (126 atoms): 1,022 s on 16 vCPUs (AMD EPYC).", "r²SCAN+rVV10 single point of a slab in our DFT code (126 atoms): 289 s on 16 vCPUs (AMD EPYC)."]}